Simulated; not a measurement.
{"subject": "a clean grain boundary", "material": "Si (diamond)", "boundary": "Σ53 (720)[001] symmetric tilt boundary", "method": "Plane-wave PAW DFT in our DFT code, at 0 K, without vibrations or spin–orbit coupling. The cell is a periodic bicrystal of 172 atoms, with two equivalent boundaries about 16 Å apart. r²SCAN relaxed its atoms (to 0.01 eV/Å, from a shaken start in place of the program's test for saddles) and its third vector, with the other two held at r²SCAN's bulk lattice. The boundary's energy is the bicrystal's excess over the perfect crystal, on the same k-points in the plane. The work of separation is the energy to part one boundary into two faces in 2 times its repeat, so it has no plastic work and no larger reconstruction. The faces are as the cut leaves them, and may keep part of the boundary. They may also be rough, or rebuild within that repeat as they relax. r²SCAN relaxed the faces on a coarser mesh, and their energy is on one as fine as the bicrystal's. Wherever its k-points in the plane aren't the bicrystal's, the work counts from a further single point of the bicrystal on them. The values in HSE06 and PBEsol are single points on r²SCAN's structures, scaled evenly to each method's own bulk volume. The bicrystal's mesh has 5 k-points (3 in HSE06), a Gaussian smearing of 0.01 eV is extrapolated to none, and the smooth cutoff's middle is 450 eV in r²SCAN, 300 eV in HSE06 and 450 eV in PBEsol. The search for lower electronic states was on for these energies.", "search": "Potentials only proposed the structures. 3,323 trials, many with annealing, varied the grains' slide and the boundary's number of atoms, in one coincidence cell alone. Most ran on Tersoff's and Kumagai's potentials for silicon, scaled to this lattice, and the learned potential PET-MAD ranked the best. The first two searches, which were independent, ended on the same energy. r²SCAN relaxed 3 candidates, and this is the lowest that ended soundly, or the simplest within 0.003 J/m² plus 0.7% of it. The cut is the weakest that the potential found in 884 trials, in the boundary's own repeat and a larger one. It tried flat and wavy cuts, and others from annealing which side each atom goes to, on a fitted count of broken bonds.", "lab_check": "Our energies of semiconductors' boundaries have no lab check, as we found no usable measurement in Si or Ge.", "our_tests": "These are of samples from all our crystals. Of 62 boundaries searched again, about three times as long and from other seeds, 4 fell by 3 to 5% in energy and no other by over 1%. In 30, grains 1.7 times as thick changed the energy by 1.3% on average (at most 6.5%), and the excess volume by 0.03 Å (10% of its mean). Relaxing 13 again, with no symmetry and the program's own tolerances and test for saddles, left 12 within 0.5%, while one grain of the other transformed. On six, VASP's r²SCAN was within 3% of our DFT code's in the work of separation, and in the energy within 4%, or 0.003 J/m² for a twin of 0.02.", "doubts": ["Its work of separation is an upper bound, as a larger repeat or a further search may find a weaker cut."], "geometry": {"relation": "The upper grain is the lower one turned by 180° about the boundary's normal.", "disorientation_deg": 31.9, "lower_grain's_directions": {"x": "[001]", "y": "[2-70]"}, "r²SCAN_lattice_constants_A": [5.444, 5.444, 5.444], "in_series": ["symmetric tilt about [001], at 31.9° (the tilt angle, which is 0° on (100))"]}, "boundary_energy_J_m2": {"r²SCAN": 0.62, "HSE06": 0.613, "PBEsol": 0.515}, "work_of_separation_J_m2": {"r²SCAN": 2.54, "HSE06": 2.56, "PBEsol": 2.4}, "agreement": "The methods agree on the sign of the boundary's energy, and span 17% of r²SCAN's value. The methods agree on the sign of the work of separation, and span 6% of r²SCAN's value.", "r²SCAN_plain_faces": {"about": "r²SCAN relaxed the perfect crystal's slab, 14 Å thick or more and in its smallest repeat, at the flat cut on this plane that the potential found weakest. Where the grains' planes differ, it's the mean of their two slabs. The work to those faces is the work of that cleaving less the boundary's energy.", "work_of_cleaving_the_perfect_crystal_J_m2": 3.21, "work_of_separation_to_those_faces_J_m2": 2.59}, "r²SCAN_form": {"about": "A bond joins atoms within 2.95 Å. An atom is disturbed if its nearest shells, of twelve or more atoms, lie, as a root mean square, over a tenth of the shortest bond from their places in either grain. A hole's radius is the distance from its middle to the nearest nucleus. Counts are for one boundary.", "excess_volume_A3_per_A2": 0.11, "repeat_in_coincidence_cells": 1, "repeat's_area_A2": 107.9, "the_boundary's_plane_is": "no mirror or glide plane", "disturbed_atoms_per_nm2": 38.9, "net_bonds_missing_per_nm2": 0.0, "bonds_cut_in_separation_per_nm2": 12.0, "shortest_distances_A": {"bicrystal": {"Si–Si": 2.29}, "bulk": {"Si–Si": 2.36}}, "roomiest_hole's_radius_A": {"bicrystal": 2.57, "bulk": 2.36}}, "r²SCAN_sites": {"about": "The 12 most disturbed of the boundary's unlike sites, and then the bulk's.", "columns": ["element", "height_over_the_boundary_A", "in_each_repeat", "bonds", "shortest_bond_A", "mean_bond_A", "voronoi_volume_A3"], "rows": [["Si", -0.82, 1, 4, 2.36, 2.4, 21.6], ["Si", -0.72, 1, 4, 2.35, 2.37, 20.8], ["Si", 0.03, 1, 4, 2.37, 2.39, 21.3], ["Si", 0.03, 1, 4, 2.32, 2.35, 20.1], ["Si", -1.3, 1, 4, 2.35, 2.39, 21.3], ["Si", -1.2, 1, 4, 2.31, 2.37, 20.4], ["Si", 0.56, 1, 4, 2.34, 2.38, 21.2], ["Si", 0.57, 1, 4, 2.3, 2.33, 19.4], ["Si", 1.51, 1, 4, 2.29, 2.32, 19.2], ["Si", 0.43, 1, 4, 2.4, 2.45, 23.2], ["Si", 1.89, 1, 4, 2.3, 2.35, 20.4], ["Si", 0.63, 1, 4, 2.33, 2.37, 20.2], ["Si", "bulk", null, 4, 2.36, 2.36, 20.2]]}, "band_edges_eV": {"about": "The bicrystal's levels are of its sampled k-points alone, which can miss their extremes by tenths of an eV, and a level within about 0.05 eV of an edge can't be told from it. The grains' edges are the perfect crystal's, aligned by the potentials at the atoms in their middles, and where the grains differ, the edge nearer to midgap is taken, and their offset alone narrows the cell's gap. A level beyond its edge, or a gap wider than the crystal's, comes from that sampling or the thin grains, and means only that no level was found in the gap there.", "r²SCAN": {"gap": 0.93, "the_perfect_crystal's_gap": 0.8, "highest_filled_level_over_the_valence_edge": -0.16, "lowest_empty_level_over_the_conduction_edge": -0.03}, "HSE06": {"gap": 1.29, "the_perfect_crystal's_gap": 1.14, "highest_filled_level_over_the_valence_edge": -0.15, "lowest_empty_level_over_the_conduction_edge": 0.0}, "PBEsol": {"gap": 0.67, "the_perfect_crystal's_gap": 0.5, "highest_filled_level_over_the_valence_edge": -0.17, "lowest_empty_level_over_the_conduction_edge": 0.0}}, "r²SCAN_other_forms": [{"repeat_in_coincidence_cells": 1, "boundary_energy_J_m2": 0.654, "excess_volume_A3_per_A2": 0.15}, {"repeat_in_coincidence_cells": 1, "boundary_energy_J_m2": 0.66, "excess_volume_A3_per_A2": 0.1}], "r²SCAN_structure": {"about": "The relaxed bicrystal, in Cartesian Å. One boundary lies at z = 16.18, and the other at about 0.", "cell": [[5.444, 0.0, 0.0], [-2.722, 19.817, 0.0], [0.0, 0.0, 32.369]], "atoms": ["Si 2.12 16.35 0.03", "Si -0.63 5.02 0.03", "Si 1.26 12.22 0.43", "Si 1.18 3.47 0.56", "Si -1.52 14.87 0.57", "Si 0.39 7.08 0.63", "Si -2.35 18.36 0.67", "Si -1.04 8.88 1.33", "Si 4.38 0.28 1.37", "Si 0.30 16.00 1.51", "Si 3.01 4.64 1.54", "Si 2.80 13.37 1.89", "Si 0.22 10.76 2.18", "Si 0.25 2.05 2.21", "Si -1.01 17.65 2.40", "Si 1.73 6.39 2.40", "Si 1.58 14.94 3.10", "Si 0.32 19.36 3.17", "Si 3.04 8.15 3.18", "Si 4.32 3.69 3.23", "Si -1.16 12.31 3.40", "Si 2.98 16.64 3.94", "Si 1.62 1.21 3.96", "Si 1.59 9.83 4.01", "Si 0.28 5.45 4.03", "Si 0.14 13.95 4.59", "Si 1.64 18.35 4.82", "Si 4.36 7.17 4.91", "Si 2.96 2.86 4.93", "Si 2.95 11.41 5.12", "Si -1.12 15.68 5.57", "Si 0.28 0.24 5.66", "Si 1.60 4.58 5.77", "Si 0.28 8.86 5.80", "Si 1.60 13.04 6.20", "Si 0.26 17.38 6.46", "Si 4.34 1.91 6.58", "Si 3.00 6.26 6.65", "Si -1.12 10.48 6.81", "Si 2.94 14.74 7.18", "Si -1.10 19.09 7.34", "Si 0.24 3.64 7.45", "Si 1.62 7.93 7.54", "Si 0.23 12.12 7.87", "Si 1.62 16.44 8.13", "Si 2.98 0.97 8.24", "Si 4.32 5.32 8.38", "Si 2.98 9.57 8.53", "Si -1.11 13.82 8.82", "Si -2.47 18.14 9.02", "Si 1.62 2.69 9.10", "Si 0.27 7.00 9.27", "Si 1.60 11.19 9.55", "Si 0.26 15.48 9.80", "Si 4.33 0.03 9.90", "Si 2.96 4.36 10.07", "Si -1.09 8.67 10.23", "Si 2.95 12.88 10.47", "Si -1.09 17.19 10.68", "Si 0.23 1.77 10.75", "Si 1.60 6.05 10.98", "Si 0.26 10.30 11.30", "Si 1.61 14.51 11.50", "Si 0.25 18.92 11.58", "Si 4.33 3.43 11.76", "Si 3.01 7.71 11.89", "Si -1.15 12.01 12.18", "Si 3.03 16.17 12.34", "Si 1.58 0.86 12.40", "Si 0.19 5.17 12.68", "Si 1.67 9.30 12.94", "Si 1.70 17.89 13.14", "Si 0.23 13.62 13.24", "Si 2.96 2.49 13.44", "Si 4.33 6.92 13.66", "Si 2.97 11.01 13.85", "Si -2.47 19.62 14.00", "Si -1.08 15.37 14.14", "Si 1.62 4.25 14.28", "Si 0.31 8.52 14.73", "Si 0.36 17.12 14.87", "Si 1.13 12.13 14.88", "Si 3.83 0.90 14.98", "Si 2.87 6.05 15.27", "Si -0.68 10.57 15.37", "Si -0.66 19.14 15.47", "Si 0.60 3.47 16.21", "Si 3.35 14.80 16.21", "Si 1.47 7.60 16.62", "Si 1.54 16.34 16.75", "Si 4.24 4.94 16.75", "Si 2.33 12.74 16.81", "Si 5.07 1.45 16.85", "Si 3.77 10.93 17.52", "Si -1.66 19.54 17.55", "Si 2.42 3.82 17.70", "Si -0.29 15.18 17.72", "Si -0.07 6.45 18.08", "Si 2.50 9.06 18.36", "Si 2.48 17.76 18.40", "Si 3.73 2.16 18.58", "Si 0.99 13.43 18.58", "Si 1.15 4.88 19.29", "Si 2.40 0.46 19.35", "Si -0.32 11.67 19.36", "Si -1.60 16.12 19.41", "Si 3.88 7.51 19.58", "Si -0.26 3.18 20.12", "Si 1.10 18.60 20.14", "Si 1.13 9.99 20.19", "Si 2.44 14.37 20.21", "Si 2.58 5.87 20.78", "Si 1.08 1.46 21.00", "Si -1.63 12.65 21.10", "Si -0.24 16.95 21.11", "Si -0.23 8.41 21.31", "Si 3.84 4.14 21.75", "Si 2.44 19.58 21.85", "Si 1.12 15.24 21.96", "Si 2.44 10.95 21.98", "Si 1.12 6.78 22.38", "Si 2.46 2.44 22.65", "Si -1.62 17.91 22.76", "Si -0.27 13.56 22.83", "Si 3.84 9.33 23.00", "Si -0.21 5.07 23.36", "Si 3.82 0.73 23.52", "Si 2.48 16.18 23.63", "Si 1.10 11.88 23.73", "Si 2.49 7.70 24.05", "Si 1.10 3.38 24.32", "Si -0.26 18.85 24.42", "Si -1.60 14.50 24.56", "Si -0.26 10.25 24.72", "Si 3.84 6.00 25.01", "Si 5.19 1.67 25.20", "Si 1.11 17.13 25.29", "Si 2.45 12.82 25.45", "Si 1.13 8.63 25.74", "Si 2.46 4.33 25.99", "Si -1.61 19.78 26.09", "Si -0.23 15.46 26.25", "Si 3.81 11.15 26.41", "Si -0.23 6.94 26.65", "Si 3.81 2.62 26.87", "Si 2.49 18.05 26.93", "Si 1.13 13.77 27.17", "Si 2.47 9.52 27.48", "Si 1.12 5.31 27.69", "Si 2.47 0.90 27.76", "Si -1.61 16.39 27.94", "Si -0.28 12.11 28.07", "Si 3.88 7.81 28.36", "Si -0.30 3.64 28.53", "Si 1.14 18.96 28.59", "Si 2.53 14.65 28.87", "Si 1.05 10.52 29.12", "Si 1.02 1.93 29.32", "Si 2.49 6.20 29.43", "Si -0.24 17.33 29.62", "Si -1.61 12.90 29.84", "Si -0.25 8.80 30.03", "Si 5.19 0.19 30.19", "Si 3.81 4.44 30.32", "Si 1.10 15.56 30.47", "Si 2.42 11.30 30.91", "Si 2.36 2.70 31.06", "Si 1.59 7.69 31.07", "Si -1.11 18.92 31.17", "Si -0.15 13.77 31.45", "Si 3.40 9.25 31.55", "Si 3.39 0.68 31.65"]}, "notes_on_the_results": {"doubts": ["In r²SCAN, HSE06 and PBEsol the cleaved cell is spin-polarised."]}, "run_times": ["search for the boundary's low forms, on Tersoff's potential for silicon (in LAMMPS) and the learned potential PET-MAD: 1,740 s on 16 vCPUs (Intel Xeon).", "search for the boundary's low forms, on Kumagai's potential for silicon (in LAMMPS) and the learned potential PET-MAD: 1,728 s on 16 vCPUs (Intel Xeon).", "r²SCAN relaxation of the bulk, in our DFT code (2 atoms): 4 s on 16 vCPUs (AMD EPYC).", "r²SCAN relaxation of one form of the boundary, with single points of it and of the perfect crystal, in our DFT code, 3 runs (172 atoms): 98 to 209 s each on 16 vCPUs (AMD EPYC, AMD EPYC 9755, Intel Xeon).", "r²SCAN single points of the bicrystal and the perfect crystal, in our DFT code, 3 runs (172 atoms): 101 to 224 s each on 32 vCPUs (AMD EPYC, Intel Xeon).", "search for the weakest cut, on the learned potential PET-MAD, 2 runs (172 to 344 atoms): 186 to 468 s each on 16 vCPUs (AMD EPYC, Intel Xeon).", "r²SCAN relaxation and single point of the cleaved cell, in our DFT code, 2 runs (172 atoms): 1,080 to 1,905 s each on 32 vCPUs (AMD EPYC 9755, Intel Xeon).", "search for the weakest cut, by annealing on broken bonds and then on the learned potential PET-MAD, 2 runs (172 to 344 atoms): 402 to 1,354 s each on 16 vCPUs (AMD EPYC).", "r²SCAN relaxation and single point of the cleaved cell, in our DFT code (344 atoms): 121 s on one H100.", "r²SCAN single point of the bicrystal, on the k-points of its wider cleaved cell, in our DFT code (172 atoms): 11 s on one H100.", "HSE06 relaxation of the bulk, in our DFT code (2 atoms): 17 s on 16 vCPUs (AMD EPYC).", "HSE06 single points of the bicrystal and the perfect crystal, in our DFT code (172 atoms): 32 s on one H100.", "HSE06 single point of the cleaved cell, in our DFT code (344 atoms): 59 s on one H100.", "HSE06 single point of the bicrystal, on the k-points of its wider cleaved cell, in our DFT code (172 atoms): 28 s on one H100.", "PBEsol relaxation of the bulk, in our DFT code (2 atoms): 4 s on 16 vCPUs (AMD EPYC).", "PBEsol single points of the bicrystal and the perfect crystal, in our DFT code (172 atoms): 455 s on 16 vCPUs (Intel Xeon).", "PBEsol single point of the cleaved cell, in our DFT code (344 atoms): 27 s on one H100.", "PBEsol single point of the bicrystal, on the k-points of its wider cleaved cell, in our DFT code (172 atoms): 14 s on one H100.", "search for the perfect crystal's weakest flat cut, on the learned potential PET-MAD (76 atoms): 44 s on 8 vCPUs (AMD EPYC).", "r²SCAN relaxation and single point of the cleaved cell, in our DFT code (76 atoms): 1,863 s on 16 vCPUs (Intel Xeon)."]}